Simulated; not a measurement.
{"material": "P6₃/mmc Ti₂AlN(0001) on Pbcm CaNb₂O₄(010)", "family": "metals on semiconductors and insulators", "design": {"substrate": "CaNb2O4", "film": "Ti2AlN", "fit": 1}, "method": "One abrupt interface between two stoichiometric slabs in vacuum, at 0 K, with the film strained to the substrate. Indices are on the axes of each space group's standard setting. Each crystal was relaxed beforehand in r²SCAN+rVV10 in VASP. The learned potential PET-MAD ranked its faces and endings, and with D3 chose the arrangement, and but for magnetic metals and some other magnets set the film's thinning and inner displacements and each slab's far face, which DFT holds as they are. r²SCAN+rVV10 in our DFT code (PAW, 480 eV, dipole correction) relaxed up to 6 Å on each side of the interface, and the same atoms of each slab alone, for up to three pairs of endings. The values are those of the pair with the highest work of separation less the cost of its two cuts, which is the potential's less what the bare slabs gain in DFT. Band edges are those of the unstrained bulk crystals in HSE06, plus any spin–orbit shift from r²SCAN in VASP, lined up by the atoms' potentials in each slab's middle, and followed to the interface along any field there.", "check_against_measurements": {"summary": "The barriers were compared with published measurements on 249 pairs, whatever face was measured and with a pair's two barriers related by its measured gap, and were 0.45 eV off for electrons and 0.53 for holes (root mean square), with the largest misses on wide gaps. Their differences between two substrates under one metal beat predicting none, though for electrons only narrowly without the gaps of over 5 eV, but those between two metals on one substrate didn't: they were 0.44 eV off against 0.38, though 70% of those measured at 0.2 eV or more had the right sign. The works were compared with those of 62 pairs, mostly from liquid drops on ceramics or glass and then raised by 28% (the median by which the solid metals' calculated surface energies exceed their liquids' measured surface tensions), and were 0.76 J/m² too high on average, most of all on nitrides, SiC and diamond, and their differences were worse than predicting none (1.04 against 0.54 J/m²). The dipole is unchecked. Where two metals' barriers were calculated to differ by 0.65 eV or more, the measured difference was typically a third of that, so a ranking of metals is the calculation's, and may not hold in real contacts. The 25 electron barriers that were calculated at 0.6 eV or less, with 1.5 eV or more for holes, were 0.5 eV too low on average. About a fifth of the library was added after this comparison: most of its magnets, ordered alloys and semimetals, every crystal of over 24 atoms, and those with Pr, Nd or a noble gas. Eleven electron barriers with those metals, seven of them Cr's, were then 0.77 eV off, or 0.43 without Cr on BN, which was 2.2 eV too low. Three more were stopped unfinished.", "properties": {"electron barrier": {"bar": "missed, with an error in a change of substrate of 0.63 eV, against a bar of 0.40 and 1.31 for predicting no change", "least_change_taken_as_resolved": "0.65 eV"}, "hole barrier": {"bar": "missed, with an error in a change of substrate of 0.80 eV, against a bar of 0.40 and 1.71 for predicting no change", "least_change_taken_as_resolved": "0.8 eV"}}, "failed": {"a barrier's change between two metals on one substrate": "an error of 0.44 eV, against a bar of 0.40 and 0.38 for predicting no change", "work of separation": "an error in a change of 1.04 J/m², against a bar of 0.45 and 0.54 for predicting no change"}}, "known_limit": "Against measurements of liquid metals on crystals with a gap, this method's works of separation did worse than predicting no change. They are those of ideal, clean faces, and can be many times the measured ones, above all on diamond, SiC and nitrides.", "warnings": ["Only those faces of CaNb₂O₄ that have small cells were tried, so it may have one of lower energy.", "Nothing tests how far the two crystals would react in time, or whether this interface could be grown. Other faces, endings or oxygen contents can give very different values."], "caution": "Some of these results are doubtful; see the notes after them.", "substrate": {"formula": "CaNb2O4", "space_group": "Pbcm", "lattice_lengths_A": [5.048, 11.88, 5.831], "face": "(010)", "cells_in_the_ending": 1, "outer_planes_before_relaxing": "Ca, O₄ at 1.6 Å, Nb₄ at 2.9 Å (the cut goes through a plane of Ca₂, and leaves it partly filled, with Ca)", "on_the_relaxed_bare_face": "each element's outermost atom lies at a depth of 0.0 Å for Ca, 1.4 Å for O and 2.7 Å for Nb", "hse06_gap_eV": 2.09, "r2scan_rvv10_gap_without_spin_orbit_coupling_eV": 1.5, "spin_orbit_coupling_included": true, "bare_ionisation_energy_eV": 2.35, "bare_electron_affinity_eV": 0.25}, "film": {"formula": "Ti2AlN", "space_group": "P6_3/mmc", "lattice_lengths_A": [2.975, 2.975, 13.605], "face": "(0001)", "cells_in_the_ending": 1, "outer_planes_before_relaxing": "Ti, N at 1.2 Å, Ti at 2.3 Å", "on_the_relaxed_bare_face": "each element's outermost atom lies at a depth of 0.0 Å for Ti, 1.2 Å for N and 4.6 Å for Al", "note": "The lattice lengths are the unstrained crystal's, and the bare levels the strained film's.", "bare_work_function_eV": 4.9}, "fit": "4 cells of Ti₂AlN(0001) on 1 of CaNb₂O₄(010), with [1-100] along [100], in 29.4 Å² and 88 atoms; the film is strained by −2.0% and −2.0% in the plane and +1.3% along its normal", "values": {"electron_barrier_eV": 2.07, "hole_barrier_eV": 0.03, "work_of_separation_J_per_m2": 1.15, "shortest_distance_across_A": 3.54, "interface_dipole_eV": 2.58}, "standard_errors": {"electron_barrier_eV": 0.2, "hole_barrier_eV": 0.2, "interface_dipole_eV": 0.2}, "definitions": {"electron_barrier_eV": "The substrate's conduction edge less the Fermi level.", "hole_barrier_eV": "The Fermi level less the substrate's valence edge.", "work_of_separation_J_per_m2": "The energy to part the interface into two relaxed slabs, with the film still strained.", "shortest_distance_across_A": "The shortest distance between an atom of the substrate and one of the film.", "interface_dipole_eV": "How far joining raises the film's levels against the substrate's, from where a common vacuum level puts them.", "standard_errors": "Rough allowances for tied endings, a field in a slab, charge in r²SCAN's bands or a semimetal's gap on the k-mesh. They aren't statistical, and leave out the method's own error."}, "search": ["the learned potential PET-MAD, with D3's dispersion, relaxed 64 placings of 4 pairs of endings, and has a work of separation of 1.57 J/m² for this one", "CaNb₂O₄ ends, before relaxing and in one cell of its face, in Ca, O₄ at 1.6 Å, Nb₄ at 2.9 Å (the cut goes through a plane of Ca₂, and leaves it partly filled, with Ca)", "Ti₂AlN ends, before relaxing and in one cell of its face, in Ti, N at 1.2 Å, Ti at 2.3 Å"], "other_endings": ["in the same DFT with CaNb₂O₄ ending in Ca, O₄ at 1.7 Å, Nb₄ at 3.0 Å (the cut goes through a plane of Ca₂, and leaves it partly filled, with Ca), which ranks 0.09 J/m² behind: electron barrier 2.08 eV, hole barrier 0.01 eV, dipole +2.47 eV and work of separation 1.21 J/m², with a bare ionisation energy of 2.45 eV for CaNb₂O₄ and Ti–Ca nearest across (its joined cell's furthest atom, of Ca, moved 0.22 Å; less sure, for charge in r²SCAN's own bands and states deep in a bare slab's gap)", "in the same DFT with Ti₂AlN ending in Al, Ti at 2.2 Å, which ranks 0.38 J/m² behind: electron barrier 2.05 eV, hole barrier 0.04 eV, dipole +1.75 eV and work of separation 0.79 J/m², with a bare work function of 4.05 eV for Ti₂AlN and Al–Ca nearest across (its joined cell's furthest atom, of Ca, moved 0.20 Å; less sure, for charge in r²SCAN's own bands and states deep in a bare slab's gap)"], "bonding": "shortest distance across 3.54 Å (Ti–Ca, the film's atom first); contacts within 1.17 times their covalent radii and 0.7 Å of both atoms' shortest: Ti–Ca 10.2 per nm² at 3.54–3.55 Å", "structure": {"cell_A": [[5.048, 0.0, 0.0], [0.0, 5.831, 0.0], [0.0, 0.0, 51.2]], "symbols": "Ca O O O O Nb Nb Nb Nb O O O O Ca Ca O O O O Nb Nb Nb Nb O O O O Ca Ca O O O O Nb Nb Nb Nb O O O O Ca Ca O O O O Nb Nb Nb Nb O O O O Ca Al Ti N Ti Al Ti N Ti Al Ti N Ti Al Ti N Ti Al Ti N Ti Al Ti N Ti Al Ti N Ti Al Ti N Ti", "substrate_atoms": 56, "positions_from_the_learned_potential_A": [[0.89, 4.37, 6.82], [0.05, 2.9, 8.17], [0.05, 0.01, 8.18], [2.58, 4.37, 8.16], [2.55, 1.45, 8.24], [4.24, 4.37, 9.46], [1.74, 0.01, 9.5], [1.74, 2.9, 9.49], [4.23, 1.46, 9.46], [2.57, 4.37, 10.76], [2.59, 1.46, 10.79], [0.02, 2.92, 10.81], [0.02, 5.82, 10.81], [0.97, 1.46, 12.39], [4.08, 4.37, 12.48], [5.01, 2.89, 14.07], [5.01, 0.03, 14.07], [2.49, 4.37, 14.1], [2.46, 1.46, 14.14], [0.8, 4.37, 15.36], [3.31, 0.0, 15.41], [3.31, 2.92, 15.41], [0.8, 1.46, 15.45], [2.46, 4.37, 16.67], [2.49, 1.46, 16.71], [5.01, 2.94, 16.74], [5.01, 5.8, 16.74], [4.08, 1.46, 18.33], [0.97, 4.37, 18.42], [0.04, 2.89, 20.01], [0.04, 0.03, 20.01], [2.56, 4.37, 20.04], [2.59, 1.46, 20.08], [4.24, 4.37, 21.3], [1.74, 0.0, 21.35], [1.74, 2.92, 21.35], [4.24, 1.46, 21.39], [2.59, 4.37, 22.61], [2.56, 1.46, 22.65], [0.04, 2.94, 22.68], [0.04, 5.8, 22.68], [0.97, 1.46, 24.27], [4.08, 4.37, 24.36], [5.03, 2.91, 25.94], [5.03, 0.01, 25.94], [2.46, 4.38, 25.96], [2.47, 1.46, 25.98], [0.82, 4.38, 27.29], [3.31, 5.83, 27.25], [3.31, 2.93, 27.25], [0.81, 1.46, 27.29], [2.5, 4.38, 28.5], [2.5, 1.46, 28.54], [4.99, 2.91, 28.53], [4.99, 0.02, 28.53], [4.16, 1.46, 30.15], [1.63, 2.91, 44.38], [2.47, 4.37, 42.14], [3.32, 2.92, 40.96], [1.64, 2.92, 39.77], [2.48, 4.38, 37.55], [1.64, 2.93, 35.32], [3.32, 2.92, 34.15], [2.49, 4.38, 32.9], [1.63, 5.83, 44.38], [2.47, 1.46, 42.14], [3.32, 0.0, 40.96], [1.64, 0.0, 39.77], [2.48, 1.46, 37.55], [1.64, 5.83, 35.32], [3.32, 0.01, 34.15], [2.46, 1.46, 32.99], [4.15, 4.37, 44.38], [5.0, 0.0, 42.14], [0.79, 4.38, 40.96], [4.16, 4.38, 39.77], [5.0, 0.01, 37.55], [4.15, 4.38, 35.32], [0.8, 4.38, 34.15], [5.0, 5.82, 33.0], [4.15, 1.46, 44.38], [5.0, 2.92, 42.14], [0.79, 1.46, 40.96], [4.16, 1.46, 39.77], [5.0, 2.92, 37.55], [4.16, 1.46, 35.33], [0.79, 1.46, 34.16], [5.0, 2.93, 33.0]], "relaxed_positions_A": [[0.89, 4.37, 6.82], [0.05, 2.9, 8.17], [0.05, 0.01, 8.18], [2.58, 4.37, 8.16], [2.55, 1.45, 8.24], [4.24, 4.37, 9.46], [1.74, 0.01, 9.5], [1.74, 2.9, 9.49], [4.23, 1.46, 9.46], [2.57, 4.37, 10.76], [2.59, 1.46, 10.79], [0.02, 2.92, 10.81], [0.02, 5.82, 10.81], [0.97, 1.46, 12.39], [4.08, 4.37, 12.48], [5.01, 2.89, 14.07], [5.01, 0.03, 14.07], [2.49, 4.37, 14.1], [2.46, 1.46, 14.14], [0.8, 4.37, 15.36], [3.31, 0.0, 15.41], [3.31, 2.92, 15.41], [0.8, 1.46, 15.45], [2.46, 4.37, 16.67], [2.49, 1.46, 16.71], [5.01, 2.94, 16.74], [5.01, 5.8, 16.74], [4.08, 1.46, 18.33], [0.97, 4.37, 18.42], [0.04, 2.89, 20.01], [0.04, 0.03, 20.01], [2.56, 4.37, 20.04], [2.59, 1.46, 20.08], [4.24, 4.37, 21.3], [1.74, 0.0, 21.35], [1.74, 2.92, 21.35], [4.24, 1.46, 21.39], [2.59, 4.37, 22.61], [2.56, 1.46, 22.65], [0.04, 2.94, 22.68], [0.04, 5.8, 22.68], [0.97, 1.46, 24.27], [4.08, 4.37, 24.36], [5.01, 2.9, 25.94], [5.01, 0.02, 25.94], [2.46, 4.37, 25.96], [2.45, 1.46, 25.99], [0.8, 4.37, 27.28], [3.3, 5.82, 27.25], [3.3, 2.92, 27.25], [0.8, 1.46, 27.29], [2.48, 4.37, 28.46], [2.5, 1.46, 28.53], [4.97, 2.9, 28.53], [4.97, 0.02, 28.53], [4.15, 1.46, 30.08], [1.61, 2.91, 44.62], [2.46, 4.37, 42.38], [3.3, 2.92, 41.19], [1.62, 2.92, 40.01], [2.46, 4.38, 37.78], [1.63, 2.92, 35.52], [3.31, 2.92, 34.34], [2.47, 4.38, 33.15], [1.61, 5.83, 44.62], [2.46, 1.46, 42.38], [3.3, -0.0, 41.19], [1.62, 0.0, 40.01], [2.46, 1.46, 37.78], [1.63, 5.83, 35.52], [3.31, -0.0, 34.34], [2.46, 1.46, 33.2], [4.14, 4.37, 44.62], [4.98, -0.0, 42.38], [0.78, 4.37, 41.19], [4.15, 4.37, 40.01], [4.99, 0.0, 37.78], [4.15, 4.38, 35.52], [0.79, 4.38, 34.33], [4.99, 5.84, 33.2], [4.14, 1.45, 44.62], [4.98, 2.91, 42.38], [0.78, 1.46, 41.19], [4.15, 1.46, 40.01], [4.99, 2.92, 37.78], [4.15, 1.46, 35.53], [0.78, 1.46, 34.35], [4.99, 2.91, 33.2]], "largest_force_eV_per_A": 0.018}, "notes_on_the_results": {"warnings": ["Alone, the slab of CaNb₂O₄ has states deep in its gap, as a face that isn't fully reconstructed does. Its bare levels, the dipole and the work may therefore be far from a real surface's, and so may the line-up where the crystals hardly bond.", "The Fermi level has reached r²SCAN's own valence band, whose carriers hold it back, so the barriers are less sure. The edges are read just behind the relaxed atoms."]}, "run_times": ["structure search with the learned potential PET-MAD and D3 (88 atoms): 117 s on 16 vCPUs (AMD EPYC).", "r²SCAN+rVV10 potentials and edges of a bulk crystal in our DFT code (28 atoms): 12 s on 16 vCPUs (Intel Xeon).", "HSE06 band edges of a bulk crystal in our DFT code (28 atoms): 9 s on 60 vCPUs (AMD EPYC).", "r²SCAN+rVV10 relaxation of a slab in our DFT code, 6 runs (56 to 88 atoms): 219 to 4,040 s each on 16 vCPUs (AMD EPYC, Intel Xeon).", "r²SCAN+rVV10 single point of a slab in our DFT code, 5 runs (56 to 88 atoms): 213 to 1,797 s each on 16 vCPUs (AMD EPYC, Intel Xeon).", "r²SCAN+rVV10 relaxation of a slab in our DFT code, 2 runs (32 atoms): 40 to 86 s each on 16 vCPUs (Intel Xeon).", "r²SCAN+rVV10 single point of a slab in our DFT code, 2 runs (32 atoms): 33 to 55 s each on 16 vCPUs (Intel Xeon)."]}